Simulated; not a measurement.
{"series": "Ordered monolayers: R–PO(OH)₂ → RPO₃H* + H*; bare rutile GeO₂(110); 2.80 molecules per nm²", "what_changes": "the tail", "about": "These values are gathered from the members' own records, and the series may have further members that aren't given here. A pair of members is compared in the methods that have both. The methods disagree on it if two put it in opposite orders, each by more than any stated margin, and it's otherwise too close to tell if one is within that margin. Signs are counted likewise. A percentage is null where the mean size is within the margin. Agreement between methods doesn't show that they're right.", "quantities": [{"quantity": "the energy of the equation, per molecule, in eV", "methods_and_checks": ["Plane-wave PAW DFT in VASP 6.6.1, at 0 K with no vibrations. rev-vdW-DF2 relaxed the structures, and r²SCAN+rVV10, optB88-vdW and BEEF-vdW are single points on those. These calculations missed our marks against measured monolayers, as their changes of work function are off by 69 to 87%, mostly too negative, and their energies are unchecked. A second, harder search of 55 random layers found a packing over 0.1 eV lower for 3 of them, by up to 0.3 eV (16%). It moved their changes of work function, which depend strongly on the packing, by about 0.14 eV (12%) on average, and by up to 1.6 eV."], "members": [{"member": "R = butyl", "rev-vdW-DF2": -3.22, "r²SCAN+rVV10": -3.7, "optB88-vdW": -3.47, "BEEF-vdW": -2.43}, {"member": "R = phenyl", "rev-vdW-DF2": -3.25, "r²SCAN+rVV10": -3.74, "optB88-vdW": -3.48, "BEEF-vdW": -2.51}, {"member": "R = octyl", "rev-vdW-DF2": -3.53, "r²SCAN+rVV10": -4.01, "optB88-vdW": -3.9, "BEEF-vdW": -2.73}, {"member": "R = 1H,1H,2H,2H-perfluorodecyl", "rev-vdW-DF2": -3.6, "r²SCAN+rVV10": -4.2, "optB88-vdW": -4.16, "BEEF-vdW": -3.05}, {"member": "R = dodecyl", "rev-vdW-DF2": -3.86, "r²SCAN+rVV10": -4.33, "optB88-vdW": -4.36, "BEEF-vdW": -3.03}, {"member": "R = octadecyl", "rev-vdW-DF2": -4.36, "r²SCAN+rVV10": -4.85, "optB88-vdW": -5.07, "BEEF-vdW": -3.38}], "agreement": {"margin": 0.1, "all methods": {"on_each_member's_sign": {"agree": 6, "disagree": 0}, "on_each_pair's_order": {"agree": 12, "disagree": 0, "too_close_to_tell": 3}}, "r²SCAN+rVV10 against rev-vdW-DF2": {"on_each_member's_sign": {"agree": 6, "disagree": 0}, "on_each_pair's_order": {"agree": 13, "disagree": 0, "too_close_to_tell": 2}, "mean_difference": -0.502, "mean_absolute_difference_as_percent_of_the_mean_size": 13.8, "mean_absolute_difference_in_changes_between_members_as_percent_of_their_mean_size": 9.1}, "optB88-vdW against rev-vdW-DF2": {"on_each_member's_sign": {"agree": 6, "disagree": 0}, "on_each_pair's_order": {"agree": 13, "disagree": 0, "too_close_to_tell": 2}, "mean_difference": -0.437, "mean_absolute_difference_as_percent_of_the_mean_size": 12.0, "mean_absolute_difference_in_changes_between_members_as_percent_of_their_mean_size": 45.5}, "BEEF-vdW against rev-vdW-DF2": {"on_each_member's_sign": {"agree": 6, "disagree": 0}, "on_each_pair's_order": {"agree": 12, "disagree": 0, "too_close_to_tell": 3}, "mean_difference": 0.782, "mean_absolute_difference_as_percent_of_the_mean_size": 21.5, "mean_absolute_difference_in_changes_between_members_as_percent_of_their_mean_size": 32.0}}}, {"quantity": "the change of work function, in eV", "methods_and_checks": ["Plane-wave PAW DFT in VASP 6.6.1, at 0 K with no vibrations. rev-vdW-DF2 relaxed the structures, and r²SCAN+rVV10, optB88-vdW and BEEF-vdW are single points on those. These calculations missed our marks against measured monolayers, as their changes of work function are off by 69 to 87%, mostly too negative, and their energies are unchecked. A second, harder search of 55 random layers found a packing over 0.1 eV lower for 3 of them, by up to 0.3 eV (16%). It moved their changes of work function, which depend strongly on the packing, by about 0.14 eV (12%) on average, and by up to 1.6 eV."], "members": [{"member": "R = butyl", "rev-vdW-DF2": -2.36, "r²SCAN+rVV10": -2.42, "optB88-vdW": -2.36, "BEEF-vdW": -2.31}, {"member": "R = phenyl", "rev-vdW-DF2": -2.57, "r²SCAN+rVV10": -2.64, "optB88-vdW": -2.57, "BEEF-vdW": -2.53}, {"member": "R = octyl", "rev-vdW-DF2": -2.38, "r²SCAN+rVV10": -2.43, "optB88-vdW": -2.37, "BEEF-vdW": -2.33}, {"member": "R = 1H,1H,2H,2H-perfluorodecyl", "rev-vdW-DF2": -0.93, "r²SCAN+rVV10": -0.97, "optB88-vdW": -0.92, "BEEF-vdW": -0.87}, {"member": "R = dodecyl", "rev-vdW-DF2": -2.38, "r²SCAN+rVV10": -2.44, "optB88-vdW": -2.37, "BEEF-vdW": -2.33}, {"member": "R = octadecyl", "rev-vdW-DF2": -2.37, "r²SCAN+rVV10": -2.43, "optB88-vdW": -2.37, "BEEF-vdW": -2.33}], "agreement": {"margin": 0.3, "all methods": {"on_each_member's_sign": {"agree": 6, "disagree": 0}, "on_each_pair's_order": {"agree": 5, "disagree": 0, "too_close_to_tell": 10}}, "r²SCAN+rVV10 against rev-vdW-DF2": {"on_each_member's_sign": {"agree": 6, "disagree": 0}, "on_each_pair's_order": {"agree": 5, "disagree": 0, "too_close_to_tell": 10}, "mean_difference": -0.0567, "mean_absolute_difference_as_percent_of_the_mean_size": 2.6, "mean_absolute_difference_in_changes_between_members_as_percent_of_their_mean_size": 2.2}, "optB88-vdW against rev-vdW-DF2": {"on_each_member's_sign": {"agree": 6, "disagree": 0}, "on_each_pair's_order": {"agree": 5, "disagree": 0, "too_close_to_tell": 10}, "mean_difference": 0.005, "mean_absolute_difference_as_percent_of_the_mean_size": 0.2, "mean_absolute_difference_in_changes_between_members_as_percent_of_their_mean_size": 1.1}, "BEEF-vdW against rev-vdW-DF2": {"on_each_member's_sign": {"agree": 6, "disagree": 0}, "on_each_pair's_order": {"agree": 5, "disagree": 0, "too_close_to_tell": 10}, "mean_difference": 0.0483, "mean_absolute_difference_as_percent_of_the_mean_size": 2.2, "mean_absolute_difference_in_changes_between_members_as_percent_of_their_mean_size": 1.6}}}]}